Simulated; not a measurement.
{"material": "I4/mmm WSi₂(001) on R-3m AgInO₂(01-12)", "family": "metals on semiconductors and insulators", "design": {"substrate": "AgInO2", "film": "WSi2", "fit": 1}, "method": "One abrupt interface between two stoichiometric slabs in vacuum, at 0 K, with the film strained to the substrate. Indices are on the axes of each space group's standard setting. Each crystal was relaxed beforehand in r²SCAN+rVV10 in VASP. The learned potential PET-MAD ranked its faces and endings, and with D3 chose the arrangement, and but for magnetic metals and some other magnets set the film's thinning and inner displacements and each slab's far face, which DFT holds as they are. r²SCAN+rVV10 in our DFT code (PAW, 480 eV, dipole correction) relaxed up to 6 Å on each side of the interface, and the same atoms of each slab alone, for up to three pairs of endings. The values are those of the pair with the highest work of separation less the cost of its two cuts, which is the potential's less what the bare slabs gain in DFT. Band edges are those of the unstrained bulk crystals in HSE06, plus any spin–orbit shift from r²SCAN in VASP, lined up by the atoms' potentials in each slab's middle, and followed to the interface along any field there.", "check_against_measurements": {"summary": "The barriers were compared with published measurements on 249 pairs, whatever face was measured and with a pair's two barriers related by its measured gap, and were 0.45 eV off for electrons and 0.53 for holes (root mean square), with the largest misses on wide gaps. Their differences between two substrates under one metal beat predicting none, though for electrons only narrowly without the gaps of over 5 eV, but those between two metals on one substrate didn't: they were 0.44 eV off against 0.38, though 70% of those measured at 0.2 eV or more had the right sign. The works were compared with those of 62 pairs, mostly from liquid drops on ceramics or glass and then raised by 28% (the median by which the solid metals' calculated surface energies exceed their liquids' measured surface tensions), and were 0.76 J/m² too high on average, most of all on nitrides, SiC and diamond, and their differences were worse than predicting none (1.04 against 0.54 J/m²). The dipole is unchecked. Where two metals' barriers were calculated to differ by 0.65 eV or more, the measured difference was typically a third of that, so a ranking of metals is the calculation's, and may not hold in real contacts. The 25 electron barriers that were calculated at 0.6 eV or less, with 1.5 eV or more for holes, were 0.5 eV too low on average. About a fifth of the library was added after this comparison: most of its magnets, ordered alloys and semimetals, every crystal of over 24 atoms, and those with Pr, Nd or a noble gas. Eleven electron barriers with those metals, seven of them Cr's, were then 0.77 eV off, or 0.43 without Cr on BN, which was 2.2 eV too low. Three more were stopped unfinished.", "properties": {"electron barrier": {"bar": "missed, with an error in a change of substrate of 0.63 eV, against a bar of 0.40 and 1.31 for predicting no change", "least_change_taken_as_resolved": "0.65 eV"}, "hole barrier": {"bar": "missed, with an error in a change of substrate of 0.80 eV, against a bar of 0.40 and 1.71 for predicting no change", "least_change_taken_as_resolved": "0.8 eV"}}, "failed": {"a barrier's change between two metals on one substrate": "an error of 0.44 eV, against a bar of 0.40 and 0.38 for predicting no change", "work of separation": "an error in a change of 1.04 J/m², against a bar of 0.45 and 0.54 for predicting no change"}}, "known_limit": "Against measurements of liquid metals on crystals with a gap, this method's works of separation did worse than predicting no change. They are those of ideal, clean faces, and can be many times the measured ones, above all on diamond, SiC and nitrides. Our DFT code often warns that a k-mesh, which is shifted off Γ, lacks the crystal's symmetry. For 107 bulk crystals with that warning, the HSE06 gaps were within 0.1 eV of VASP's. Its effect on the slabs is untested.", "warnings": ["Nothing tests how far the two crystals would react in time, or whether this interface could be grown. Other faces, endings or oxygen contents can give very different values."], "caution": "Some of these results are doubtful; see the notes after them.", "substrate": {"formula": "AgInO2", "space_group": "R-3m", "lattice_lengths_A": [3.275, 3.275, 18.912], "face": "(01-12)", "cells_in_the_ending": 1, "outer_planes_before_relaxing": "O, AgIn at 0.6 Å, O at 1.2 Å, O at 2.7 Å", "on_the_relaxed_bare_face": "each element's outermost atom lies at a depth of 0.0 Å for O, 0.6 Å for In and 0.7 Å for Ag", "hse06_gap_eV": 1.62, "r2scan_rvv10_gap_without_spin_orbit_coupling_eV": 0.7, "spin_orbit_coupling_included": true, "bare_ionisation_energy_eV": 6.28, "bare_electron_affinity_eV": 4.67}, "film": {"formula": "WSi2", "space_group": "I4/mmm", "lattice_lengths_A": [3.204, 3.204, 7.795], "face": "(001)", "cells_in_the_ending": 1, "outer_planes_before_relaxing": "Si, W at 1.3 Å, Si at 2.6 Å", "on_the_relaxed_bare_face": "each element's outermost atom lies at a depth of 0.0 Å for Si and 1.2 Å for W", "note": "The lattice lengths are the unstrained crystal's, and the bare levels the strained film's.", "bare_work_function_eV": 4.58}, "fit": "2 cells of WSi₂(001) on 1 of AgInO₂(01-12), with [100] along [2-1-10], in 21.6 Å² and 54 atoms; the film is strained by +2.7% and +2.2% in the plane and −0.8% along its normal", "values": {"electron_barrier_eV": -0.62, "hole_barrier_eV": 2.24, "work_of_separation_J_per_m2": 2.61, "shortest_distance_across_A": 1.7, "interface_dipole_eV": 0.53}, "standard_errors": {"electron_barrier_eV": 0.62, "hole_barrier_eV": 0.62, "interface_dipole_eV": 0.62}, "definitions": {"electron_barrier_eV": "The substrate's conduction edge less the Fermi level.", "hole_barrier_eV": "The Fermi level less the substrate's valence edge.", "work_of_separation_J_per_m2": "The energy to part the interface into two relaxed slabs, with the film still strained.", "shortest_distance_across_A": "The shortest distance between an atom of the substrate and one of the film.", "interface_dipole_eV": "How far joining raises the film's levels against the substrate's, from where a common vacuum level puts them.", "standard_errors": "Rough allowances for tied endings, a field in a slab, charge in r²SCAN's bands or a semimetal's gap on the k-mesh. They aren't statistical, and leave out the method's own error."}, "search": ["the learned potential PET-MAD, with D3's dispersion, relaxed 32 placings, and has a work of separation of 2.77 J/m² for this one", "AgInO₂ ends, before relaxing and in one cell of its face, in O, AgIn at 0.6 Å, O at 1.2 Å, O at 2.7 Å", "WSi₂ ends, before relaxing and in one cell of its face, in Si, W at 1.3 Å, Si at 2.6 Å"], "other_endings": [], "bonding": "shortest distance across 1.70 Å (Si–O, the film's atom first); contacts within 1.17 times their covalent radii and 0.7 Å of both atoms' shortest: Si–O 9.3 per nm² at 1.70–1.71 Å, W–In 4.6 per nm² at 2.83 Å", "structure": {"cell_A": [[3.275, 0.0, 0.0], [0.0, 6.582, 0.0], [0.0, 0.0, 48.0]], "symbols": "O Ag In O O Ag In O O Ag In O O Ag In O O Ag In O O Ag In O O Ag In O O Ag In O O Ag In O Si W Si Si W Si Si W Si Si W Si Si W Si Si W Si", "substrate_atoms": 36, "positions_from_the_learned_potential_A": [[3.27, 2.05, 7.01], [0.0, 0.08, 7.7], [1.64, 3.17, 7.65], [3.28, 4.59, 8.11], [1.64, 2.88, 9.78], [1.64, 0.89, 10.37], [0.0, 4.2, 10.28], [1.64, 5.47, 10.9], [0.0, 3.68, 12.41], [0.0, 1.69, 13.01], [1.64, 4.98, 13.01], [0.0, 6.29, 13.6], [1.64, 4.49, 15.13], [1.64, 2.51, 15.72], [0.0, 5.8, 15.72], [1.64, 0.52, 16.32], [0.0, 5.31, 17.84], [0.0, 3.32, 18.44], [1.64, 0.03, 18.44], [0.0, 1.33, 19.04], [1.64, 6.12, 20.56], [1.64, 4.14, 21.16], [0.0, 0.85, 21.16], [1.64, 2.15, 21.75], [0.0, 0.36, 23.28], [0.0, 4.95, 23.87], [1.64, 1.66, 23.87], [0.0, 2.96, 24.47], [1.64, 1.22, 26.1], [1.64, 5.71, 26.31], [3.27, 2.53, 26.56], [1.64, 3.77, 27.17], [3.27, 2.34, 29.12], [1.64, 0.57, 28.92], [1.64, 3.92, 29.27], [0.0, 5.42, 29.2], [3.27, 2.23, 40.99], [1.63, 3.88, 39.78], [3.27, 2.24, 38.52], [1.64, 3.88, 37.23], [3.27, 2.24, 35.96], [1.64, 3.88, 34.68], [0.0, 2.25, 33.38], [1.64, 3.88, 32.1], [0.0, 2.14, 30.87], [3.27, 5.53, 40.99], [1.63, 0.59, 39.78], [3.27, 5.53, 38.52], [1.64, 0.59, 37.23], [3.27, 5.53, 35.96], [1.64, 0.59, 34.68], [0.0, 5.51, 33.4], [1.64, 0.59, 32.13], [0.0, 5.62, 30.91]], "relaxed_positions_A": [[3.27, 2.05, 7.01], [0.0, 0.08, 7.7], [1.64, 3.17, 7.65], [3.28, 4.59, 8.11], [1.64, 2.88, 9.78], [1.64, 0.89, 10.37], [0.0, 4.2, 10.28], [1.64, 5.47, 10.9], [0.0, 3.68, 12.41], [0.0, 1.69, 13.01], [1.64, 4.98, 13.01], [0.0, 6.29, 13.6], [1.64, 4.49, 15.13], [1.64, 2.51, 15.72], [0.0, 5.8, 15.72], [1.64, 0.52, 16.32], [0.0, 5.31, 17.84], [0.0, 3.32, 18.44], [1.64, 0.03, 18.44], [0.0, 1.33, 19.04], [1.64, 6.12, 20.56], [1.64, 4.14, 21.16], [0.0, 0.85, 21.16], [1.64, 2.15, 21.75], [0.0, 0.36, 23.28], [0.0, 4.95, 23.87], [1.64, 1.66, 23.87], [0.0, 2.96, 24.47], [1.64, 1.16, 26.02], [1.64, 5.57, 26.21], [3.28, 2.46, 26.59], [1.64, 3.67, 27.31], [3.28, 2.21, 29.36], [1.64, 0.52, 28.53], [1.64, 3.88, 29.41], [0.0, 5.5, 29.38], [3.28, 2.21, 41.2], [1.64, 3.86, 39.99], [3.28, 2.21, 38.73], [1.64, 3.86, 37.44], [3.28, 2.22, 36.17], [1.64, 3.86, 34.88], [0.0, 2.25, 33.58], [1.64, 3.86, 32.24], [0.0, 2.08, 31.06], [3.28, 5.5, 41.2], [1.64, 0.57, 39.99], [3.28, 5.5, 38.73], [1.64, 0.57, 37.44], [3.28, 5.51, 36.17], [1.64, 0.57, 34.89], [0.0, 5.47, 33.58], [1.64, 0.57, 32.35], [0.0, 5.65, 31.08]], "largest_force_eV_per_A": 0.057}, "notes_on_the_results": {"warnings": ["The Fermi level has reached r²SCAN's own conduction band, whose carriers hold it back, so the barriers are less sure. The edges are read just behind the relaxed atoms.", "A negative barrier's size isn't reliable, since the edges were corrected after the charge had settled, and the k-mesh misses the band's extremum. It means that there is little or no barrier, and that the other is about the gap.", "The joined cell has rearranged, moving an atom of Ag in AgInO₂ by 1.9 Å, and another search could end elsewhere."]}, "run_times": ["structure search with the learned potential PET-MAD and D3 (54 atoms): 116 s on 16 vCPUs (AMD EPYC).", "r²SCAN+rVV10 potentials and edges of a bulk crystal in our DFT code (4 atoms): 7 s on 16 vCPUs (Intel Xeon).", "HSE06 band edges of a bulk crystal in our DFT code (4 atoms): 6 s on 16 vCPUs (AMD EPYC).", "r²SCAN+rVV10 relaxation of a slab in our DFT code, 3 runs (18 to 54 atoms): 58 to 694 s each on 16 vCPUs (Intel Xeon).", "r²SCAN+rVV10 single point of a slab in our DFT code, 3 runs (18 to 54 atoms): 17 to 175 s each on 16 vCPUs (Intel Xeon)."]}